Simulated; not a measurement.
{"title": "S dissolved in Ni₃Si, between its sites and at its vacancies", "series": ["Light impurities in Ni₃Si, at Ni vacancies", "Light impurities in Ni₃Si, at Si vacancies", "Light impurities in Ni₃Si, between the sites", "S in silicides, at vacancies", "S in silicides, between the sites"], "method": "Plane-wave PAW DFT in VASP 6.6.1, in a neutral periodic cell of the ideal crystal, of fixed size, with no spin–orbit coupling. The supercells have no spin, though PBEsol tested the guest's main structures for a moment. The learned potentials PET-MAD-S 1.6 and PET-OMat-S 1.0 proposed structures and shaped the optimiser's steps, and give none of the values. r²SCAN relaxed them with quicker settings: a coarse 2×2×2 k-mesh, a smearing of 0.2 eV, a cutoff of 400 eV, and softer PAW datasets, some with fewer semicore shells. Those also gave the guest's force constants, by central differences with the host held still. Its final energies are single points at 500 eV, with the recommended or harder datasets, on a 6×6×6 mesh in the coarse mesh's density (Harris's energy), extrapolated from a smearing of 0.1 eV to none. For those each structure was given any symmetry that it had within 0.1 Å, and stretched to those datasets' lattice, which was relaxed at 800 eV. r²SCAN+rVV10, PBEsol and RPBE gave single points at those structures on the coarse mesh, stretched to each one's own lattice (for r²SCAN+rVV10 only to first order, by the pressure), and take r²SCAN's correction for the mesh and its force constants. Each relaxed its own gases and elements.", "search": "Each potential relaxed the guest from starts all over the crystal and within 2.8 Å of each vacancy, and shook the lowest forms. Forms with a neighbour of another element in the vacancy, and the guest at that neighbour's site, were also sought. r²SCAN screened the unlike low ones by single points, and relaxed the likeliest. A lower form can be missed, and the guest meets no other defect or guest. Twenty random cases were searched again, harder and from another seed but with the same potentials. They gave no lower interstitial, and one trap that was 0.04 eV lower. ", "definitions": "A solution energy is that of putting one guest atom in the crystal, in the lowest form found, and is positive where that costs energy. It's static unless it has the zero-point energies, of the guest and the gas alone. At a vacancy the guest may take the empty site or lie beside it, and the removed atom joins its own pure element (face-centred cubic Ni; diamond-cubic Si), so those energies are lower in a crystal that is poor in that element, and the sites are not for one equilibrium. A binding energy is that gained when an interstitial guest meets a vacancy that is already there. A solubility is the guests per host atom in equilibrium with 1 bar of each named gas, for an ideal gas and guests that don't meet. Above about −2 it only says how far the guest's activity must fall for the solution to be dilute, and any compound that the guest forms with the host would cap it. Values at a temperature count the guest's own harmonic vibrations and its equivalent places, but not the host's vibrations, expansion, melting or changes of phase, which can be worth a decade or two. A relaxation volume is the defect's swelling of the crystal at a fixed shape: the rise in the cell's pressure times its volume, over the bulk modulus for an even scaling of the perfect crystal. A free crystal's can differ much where the crystal is anisotropic or its atoms shift under pressure, and a small one even in sign. The strain energy is roughly what the even swelling would release, and hasn't been taken off.", "known_errors": "We found no sound measurement for this sort of guest and host, so these values are unchecked. In tests, a still finer mesh moved solution and binding energies by up to 0.07 eV (6%) in eight cases, harder datasets at 600 eV by up to 0.04 eV (1%) in six, and a self-consistent density moved five solution energies by up to 0.03 eV (1%). Seventeen metals' vacancies were within 3% of a second program's. The fine mesh's own correction can be 0.6 eV (20 to 60%), so the other methods, which borrow it, aren't wholly independent. The cell's size wasn't tested. Relaxation volumes come from the coarse mesh, and were up to 12% off for five interstitials, and probably about 20% for copper's vacancy, though one doubtful test gave 50%.", "doubts": ["Some of these results are doubtful; see the notes after them."], "host": {"name": "Ni₃Si", "structure": "Cu₃Au type", "space_group": "Pm-3m (221)", "r²SCAN lattice constants, Å": [3.466, 3.466, 3.466], "r²SCAN bulk modulus, under a uniform stretch with no relaxation, GPa": 239, "supercell": "108 sites, about 10 Å or more from their images", "formation energy, eV per atom": {"r²SCAN": -0.44, "r²SCAN+rVV10": -0.46, "PBEsol": -0.53, "RPBE": -0.43}, "r²SCAN mean Bader charges, e": {"Ni": -0.16, "Si": 0.47}}, "forms": {"as an interstitial": {"solution energy, eV": {"from S₂ gas": {"static": {"r²SCAN": 3.61, "r²SCAN+rVV10": 3.53, "PBEsol": 3.12, "RPBE": 3.29}, "with zero-point energies": {"r²SCAN": 3.65, "r²SCAN+rVV10": 3.57, "PBEsol": 3.16, "RPBE": 3.34}}, "from H₂S, leaving H₂": {"static": {"r²SCAN": 4.43, "r²SCAN+rVV10": 4.35, "PBEsol": 4.09, "RPBE": 4.06}, "with zero-point energies": {"r²SCAN": 4.36, "r²SCAN+rVV10": 4.28, "PBEsol": 4.02, "RPBE": 4.0}}}, "agreement": "r²SCAN, r²SCAN+rVV10, PBEsol and RPBE put the static solution energy from S₂ gas from 3.12 to 3.61 eV, a spread of 14% of r²SCAN's value.", "log₁₀ of the solubility in this form": {"under S₂": {"100 °C": {"r²SCAN": -53.8, "r²SCAN+rVV10": -52.7, "PBEsol": -47.2, "RPBE": -49.5}, "400 °C": {"r²SCAN": -31.8, "r²SCAN+rVV10": -31.2, "PBEsol": -28.2, "RPBE": -29.5}, "800 °C": {"r²SCAN": -21.6, "r²SCAN+rVV10": -21.2, "PBEsol": -19.3, "RPBE": -20.1}}, "under H₂S and H₂": {"100 °C": {"r²SCAN": -61.7, "r²SCAN+rVV10": -60.6, "PBEsol": -57.1, "RPBE": -56.9}, "400 °C": {"r²SCAN": -35.2, "r²SCAN+rVV10": -34.6, "PBEsol": -32.7, "RPBE": -32.5}, "800 °C": {"r²SCAN": -22.8, "r²SCAN+rVV10": -22.4, "PBEsol": -21.2, "RPBE": -21.1}}}, "r²SCAN's lowest form": {"form": "The guest lies 1.32 Å from the nearest site, which is one of Ni.", "guest's nearest atoms' distances, Å": {"Ni": [1.99, 1.99, 2.22, 2.22, 2.32, 2.32], "Si": [2.29, 2.29]}, "guest's Bader charge, e": -1.02, "guest's Bader volume, Å³": 12.7, "quanta of the guest's vibrations, meV": [30, 42, 61], "relaxation volume, Å³": 21.1, "strain energy of the fixed cell, eV": 0.3, "atoms around the guest (x y z from it, Å)": "Ni 0.00 1.88 -0.67; Ni 0.00 -0.67 1.88; Ni 0.00 -2.17 -0.46; Ni 0.00 -0.46 -2.17; Si -2.11 -0.62 -0.62; Si 2.11 -0.62 -0.62; Ni -1.66 1.15 1.15; Ni 1.66 1.15 1.15; Ni -1.76 -2.30 1.24; Ni 1.76 -2.30 1.24; Ni -1.76 1.24 -2.30; Ni 1.76 1.24 -2.30; Ni 0.00 3.04 1.36; Ni 0.00 1.36 3.04"}}, "at the Ni vacancy": {"lone vacancy's formation energy, eV": {"r²SCAN+rVV10": 1.67, "PBEsol": 1.72, "RPBE": 1.45}, "solution energy, with the making of the vacancy, eV": {"from S₂ gas": {"static": {"r²SCAN": 1.62, "r²SCAN+rVV10": 1.45, "PBEsol": 1.2, "RPBE": 1.78}, "with zero-point energies": {"r²SCAN": 1.63, "r²SCAN+rVV10": 1.46, "PBEsol": 1.22, "RPBE": 1.8}}, "from H₂S, leaving H₂": {"static": {"r²SCAN": 2.43, "r²SCAN+rVV10": 2.26, "PBEsol": 2.17, "RPBE": 2.55}, "with zero-point energies": {"r²SCAN": 2.33, "r²SCAN+rVV10": 2.16, "PBEsol": 2.07, "RPBE": 2.46}}}, "binding energy, eV": {"static": {"r²SCAN": 3.58, "r²SCAN+rVV10": 3.75, "PBEsol": 3.64, "RPBE": 2.96}, "with zero-point energies": {"r²SCAN": 3.61, "r²SCAN+rVV10": 3.79, "PBEsol": 3.67, "RPBE": 2.99}}, "log₁₀ of the vacancies per host atom that would trap half of the guests": {"100 °C": {"r²SCAN": -49.3, "r²SCAN+rVV10": -51.7, "PBEsol": -50.1, "RPBE": -41.0}, "400 °C": {"r²SCAN": -27.7, "r²SCAN+rVV10": -29.1, "PBEsol": -28.2, "RPBE": -23.1}, "800 °C": {"r²SCAN": -17.7, "r²SCAN+rVV10": -18.6, "PBEsol": -18.0, "RPBE": -14.8}}, "in r²SCAN": {"form": "The guest is on a site of Si, 0.33 Å from its centre. An atom of Si (2.8 Å from the guest) stands on a site of Ni.", "guest's nearest atoms' distances, Å": {"Ni": [2.22, 2.3, 2.3, 2.3, 2.3, 2.55, 2.55, 2.6, 2.6, 2.6, 2.6], "Si": [2.81]}, "guest's Bader charge, e": -0.6, "guest's Bader volume, Å³": 13.1, "quanta of the guest's vibrations, meV": [16, 25, 29], "relaxation volume, Å³": 4.3, "strain energy of the fixed cell, eV": 0.01}}, "at the Si vacancy": {"lone vacancy's formation energy, eV": {"r²SCAN+rVV10": 3.87, "PBEsol": 4.1, "RPBE": 3.37}, "solution energy, with the making of the vacancy, eV": {"from S₂ gas": {"static": {"r²SCAN": 1.86, "r²SCAN+rVV10": 1.7, "PBEsol": 1.57, "RPBE": 2.03}, "with zero-point energies": {"r²SCAN": 1.86, "r²SCAN+rVV10": 1.7, "PBEsol": 1.57, "RPBE": 2.03}}, "from H₂S, leaving H₂": {"static": {"r²SCAN": 2.68, "r²SCAN+rVV10": 2.52, "PBEsol": 2.54, "RPBE": 2.8}, "with zero-point energies": {"r²SCAN": 2.56, "r²SCAN+rVV10": 2.4, "PBEsol": 2.42, "RPBE": 2.69}}}, "binding energy, eV": {"static": {"r²SCAN": 5.46, "r²SCAN+rVV10": 5.7, "PBEsol": 5.65, "RPBE": 4.63}, "with zero-point energies": {"r²SCAN": 5.51, "r²SCAN+rVV10": 5.75, "PBEsol": 5.69, "RPBE": 4.68}}, "log₁₀ of the vacancies per host atom that would trap half of the guests": {"100 °C": {"r²SCAN": -74.9, "r²SCAN+rVV10": -78.1, "PBEsol": -77.4, "RPBE": -63.7}, "400 °C": {"r²SCAN": -41.9, "r²SCAN+rVV10": -43.7, "PBEsol": -43.3, "RPBE": -35.7}, "800 °C": {"r²SCAN": -26.7, "r²SCAN+rVV10": -27.8, "PBEsol": -27.5, "RPBE": -22.8}}, "in r²SCAN": {"form": "The guest is on a site of Si, 0.0 Å from its centre.", "guest's nearest atoms' distances, Å": {"Ni": [2.47, 2.47, 2.47, 2.47, 2.47, 2.47, 2.47, 2.47, 2.47, 2.47, 2.47, 2.47]}, "guest's Bader charge, e": -0.6, "guest's Bader volume, Å³": 13.5, "quanta of the guest's vibrations, meV": [13, 13, 13], "relaxation volume, Å³": 1.6, "strain energy of the fixed cell, eV": 0.0, "atoms around the guest (x y z from it, Å)": "Ni 1.75 1.75 0.00; Ni -1.75 1.75 0.00; Ni 1.75 -1.75 0.00; Ni -1.75 -1.75 0.00; Ni 1.75 0.00 1.75; Ni -1.75 0.00 1.75; Ni 0.00 1.75 1.75; Ni 0.00 -1.75 1.75; Ni 1.75 0.00 -1.75; Ni -1.75 0.00 -1.75; Ni 0.00 1.75 -1.75; Ni 0.00 -1.75 -1.75; Si 3.48 0.00 0.00; Si -3.48 0.00 0.00; Si 0.00 3.48 0.00; Si 0.00 -3.48 0.00; Si 0.00 0.00 3.48; Si 0.00 0.00 -3.48"}}}, "notes_on_the_results": {"doubts": ["The fixed cell holds 0.30 eV of strain with the lowest interstitial, and in a larger one its energy would probably be lower by half of that or more."]}, "run_times": ["a perfect crystal, relaxed in r²SCAN in VASP, 4 runs (1 to 4 atoms): 64 to 166 s each on 32 vCPUs (AMD EPYC, Intel Xeon).", "a perfect crystal, relaxed in PBEsol in VASP, 3 runs (1 to 4 atoms): 35 to 103 s each on 32 vCPUs (AMD EPYC, Intel Xeon).", "a perfect crystal, relaxed in RPBE in VASP, 3 runs (1 to 4 atoms): 33 to 78 s each on 32 vCPUs (AMD EPYC, Intel Xeon).", "a perfect crystal, relaxed in r²SCAN+rVV10 in VASP, 3 runs (1 to 4 atoms): 77 to 178 s each on 32 vCPUs (AMD EPYC, Intel Xeon).", "a reference gas, relaxed in r²SCAN in VASP, with its vibrations, 3 runs (2 to 3 atoms): 197 to 384 s each on 16 vCPUs (AMD EPYC).", "a reference gas, relaxed in PBEsol in VASP, with its vibrations, 3 runs (2 to 3 atoms): 159 to 232 s each on 16 vCPUs (AMD EPYC).", "a reference gas, relaxed in RPBE in VASP, with its vibrations, 3 runs (2 to 3 atoms): 90 to 222 s each on 16 vCPUs (AMD EPYC, Intel Xeon).", "a reference gas, relaxed in r²SCAN+rVV10 in VASP, with its vibrations, 3 runs (2 to 3 atoms): 550 to 1,131 s each on 16 vCPUs (AMD EPYC, Intel Xeon).", "single points in r²SCAN and r²SCAN+rVV10 in VASP, with Bader charges by critic2, and r²SCAN's levels on the fine mesh, 9 runs (107 to 109 atoms): 1,628 to 5,787 s each on 32 vCPUs (AMD EPYC, Intel Xeon).", "a PBEsol single point in VASP, on the coarse mesh, 9 runs (107 to 109 atoms): 536 to 871 s each on 16 vCPUs (AMD EPYC, Intel Xeon).", "a RPBE single point in VASP, on the coarse mesh, 9 runs (107 to 109 atoms): 456 to 1,217 s each on 16 vCPUs (AMD EPYC, Intel Xeon).", "a search for forms and paths with the learned potential PET-MAD-S 1.6, which only proposes structures (109 atoms): 1,223 s on 8 vCPUs (AMD EPYC).", "a search for forms and paths with the learned potential PET-OMat-S 1.0, which only proposes structures (109 atoms): 737 s on 8 vCPUs (AMD EPYC).", "the choice of the next runs, with any further paths from the learned potential PET-MAD-S 1.6, 9 runs: 2 to 726 s each on 4 vCPUs (AMD EPYC, Intel Xeon).", "a r²SCAN single point in VASP, to screen a proposed structure, 29 runs (107 to 109 atoms): 577 to 2,043 s each on 16 vCPUs (AMD EPYC, Intel Xeon).", "a r²SCAN relaxation in VASP, with the guest's force constants, 6 runs (108 to 109 atoms): 1,278 to 2,404 s each on 32 vCPUs (AMD EPYC).", "a r²SCAN search for a saddle in VASP, with the guest's force constants and a descent to its ends, 3 runs (109 atoms): 3,796 to 6,121 s each on 32 vCPUs (AMD EPYC, Intel Xeon).", "a r²SCAN search for a saddle in VASP, from an elastic band, with the guest's force constants and a descent to its ends (109 atoms): 14,446 s on 32 vCPUs (Intel Xeon).", "PBEsol single points in VASP, with and without spin, 4 runs (108 to 109 atoms): 1,354 to 2,169 s each on 16 vCPUs (AMD EPYC, Intel Xeon).", "a search for single sites' forms with the learned potential PET-MAD-S 1.6, which only proposes structures, 2 runs (107 atoms): 235 to 257 s each on 4 vCPUs (Intel Xeon).", "a search for single sites' forms with the learned potential PET-OMat-S 1.0, which only proposes structures, 2 runs (107 atoms): 133 to 168 s each on 4 vCPUs (AMD EPYC, Intel Xeon).", "a r²SCAN relaxation in VASP, 2 runs (107 atoms): 927 to 1,092 s each on 32 vCPUs (AMD EPYC).", "a search for the guest's forms at a vacancy with the learned potential PET-MAD-S 1.6, which only proposes structures, 4 runs (108 atoms): 137 to 494 s each on 8 vCPUs (AMD EPYC, Intel Xeon).", "a search for the guest's forms at a vacancy with the learned potential PET-OMat-S 1.0, which only proposes structures, 2 runs (108 atoms): 120 to 182 s each on 8 vCPUs (AMD EPYC)."]}